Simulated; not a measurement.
{"material": "Pm-3m RuAl(110) on P2₁/m TiS₃(001)", "family": "metals on semiconductors and insulators", "design": {"substrate": "TiS3", "film": "RuAl", "fit": 1}, "method": "One abrupt interface between two stoichiometric slabs in vacuum, at 0 K, with the film strained to the substrate. Indices are on the axes of each space group's standard setting. Each crystal was relaxed beforehand in r²SCAN+rVV10 in VASP. The learned potential PET-MAD ranked its faces and endings, and with D3 chose the arrangement, and but for magnetic metals and some other magnets set the film's thinning and inner displacements and each slab's far face, which DFT holds as they are. r²SCAN+rVV10 in our DFT code (PAW, 480 eV, dipole correction) relaxed up to 6 Å on each side of the interface, and the same atoms of each slab alone, for up to three pairs of endings. The values are those of the pair with the highest work of separation less the cost of its two cuts, which is the potential's less what the bare slabs gain in DFT. Band edges are those of the unstrained bulk crystals in HSE06, plus any spin–orbit shift from r²SCAN in VASP, lined up by the atoms' potentials in each slab's middle, and followed to the interface along any field there.", "check_against_measurements": {"summary": "The barriers were compared with published measurements on 249 pairs, whatever face was measured and with a pair's two barriers related by its measured gap, and were 0.45 eV off for electrons and 0.53 for holes (root mean square), with the largest misses on wide gaps. Their differences between two substrates under one metal beat predicting none, though for electrons only narrowly without the gaps of over 5 eV, but those between two metals on one substrate didn't: they were 0.44 eV off against 0.38, though 70% of those measured at 0.2 eV or more had the right sign. The works were compared with those of 62 pairs, mostly from liquid drops on ceramics or glass and then raised by 28% (the median by which the solid metals' calculated surface energies exceed their liquids' measured surface tensions), and were 0.76 J/m² too high on average, most of all on nitrides, SiC and diamond, and their differences were worse than predicting none (1.04 against 0.54 J/m²). The dipole is unchecked. Where two metals' barriers were calculated to differ by 0.65 eV or more, the measured difference was typically a third of that, so a ranking of metals is the calculation's, and may not hold in real contacts. The 25 electron barriers that were calculated at 0.6 eV or less, with 1.5 eV or more for holes, were 0.5 eV too low on average. About a fifth of the library was added after this comparison: most of its magnets, ordered alloys and semimetals, every crystal of over 24 atoms, and those with Pr, Nd or a noble gas. Eleven electron barriers with those metals, seven of them Cr's, were then 0.77 eV off, or 0.43 without Cr on BN, which was 2.2 eV too low. Three more were stopped unfinished.", "properties": {"electron barrier": {"bar": "missed, with an error in a change of substrate of 0.63 eV, against a bar of 0.40 and 1.31 for predicting no change", "least_change_taken_as_resolved": "0.65 eV"}, "hole barrier": {"bar": "missed, with an error in a change of substrate of 0.80 eV, against a bar of 0.40 and 1.71 for predicting no change", "least_change_taken_as_resolved": "0.8 eV"}}, "failed": {"a barrier's change between two metals on one substrate": "an error of 0.44 eV, against a bar of 0.40 and 0.38 for predicting no change", "work of separation": "an error in a change of 1.04 J/m², against a bar of 0.45 and 0.54 for predicting no change"}}, "known_limit": "Against measurements of liquid metals on crystals with a gap, this method's works of separation did worse than predicting no change. They are those of ideal, clean faces, and can be many times the measured ones, above all on diamond, SiC and nitrides.", "warnings": ["Nothing tests how far the two crystals would react in time, or whether this interface could be grown. Other faces, endings or oxygen contents can give very different values."], "caution": "Some of these results are doubtful; see the notes after them.", "substrate": {"formula": "TiS3", "space_group": "P2_1/m", "lattice_lengths_A": [4.988, 3.403, 8.81], "face": "(001)", "cells_in_the_ending": 1, "outer_planes_before_relaxing": "S₂, Ti at 1.5 Å, S at 2.4 Å", "on_the_relaxed_bare_face": "each element's outermost atom lies at a depth of 0.0 Å for S and 1.5 Å for Ti", "hse06_gap_eV": 1.09, "r2scan_rvv10_gap_without_spin_orbit_coupling_eV": 0.49, "spin_orbit_coupling_included": false, "bare_ionisation_energy_eV": 5.85, "bare_electron_affinity_eV": 4.76}, "film": {"formula": "RuAl", "space_group": "Pm-3m", "lattice_lengths_A": [2.979, 2.979, 2.979], "face": "(110)", "cells_in_the_ending": 1, "outer_planes_before_relaxing": "RuAl, RuAl at 2.1 Å", "on_the_relaxed_bare_face": "each element's outermost atom lies at a depth of 0.0 Å for Ru and 0.0 Å for Al", "note": "The lattice lengths are the unstrained crystal's, and the bare levels the strained film's.", "bare_work_function_eV": 4.82}, "fit": "4 cells of RuAl(110) on 3 of TiS₃(001), with [001] along [1-10], in 50.9 Å² and 120 atoms; the film is strained by +2.5% and −1.1% in the plane and −0.4% along its normal", "values": {"electron_barrier_eV": 0.15, "hole_barrier_eV": 0.94, "work_of_separation_J_per_m2": 1.77, "shortest_distance_across_A": 2.25, "interface_dipole_eV": -0.08}, "standard_errors": {"electron_barrier_eV": 0.2, "hole_barrier_eV": 0.2, "interface_dipole_eV": 0.2}, "definitions": {"electron_barrier_eV": "The substrate's conduction edge less the Fermi level.", "hole_barrier_eV": "The Fermi level less the substrate's valence edge.", "work_of_separation_J_per_m2": "The energy to part the interface into two relaxed slabs, with the film still strained.", "shortest_distance_across_A": "The shortest distance between an atom of the substrate and one of the film.", "interface_dipole_eV": "How far joining raises the film's levels against the substrate's, from where a common vacuum level puts them.", "standard_errors": "Rough allowances for tied endings, a field in a slab, charge in r²SCAN's bands or a semimetal's gap on the k-mesh. They aren't statistical, and leave out the method's own error."}, "search": ["the learned potential PET-MAD, with D3's dispersion, relaxed 32 placings, and has a work of separation of 2.00 J/m² for this one", "TiS₃ ends, before relaxing and in one cell of its face, in S₂, Ti at 1.5 Å, S at 2.4 Å", "RuAl ends, before relaxing and in one cell of its face, in RuAl, RuAl at 2.1 Å"], "other_endings": [], "bonding": "shortest distance across 2.25 Å (Ru–S, the film's atom first); contacts within 1.17 times their covalent radii and 0.7 Å of both atoms' shortest: Ru–S 15.7 per nm² at 2.25–2.58 Å, Al–S 7.9 per nm² at 2.34–2.53 Å", "structure": {"cell_A": [[3.403, 4.988, 0.0], [-6.806, 4.988, 0.0], [0.0, 0.0, 50.4]], "symbols": "S S Ti S S Ti S S S S Ti S S Ti S S S S Ti S S Ti S S S S Ti S S Ti S S S S Ti S S Ti S S S S Ti S S Ti S S S S Ti S S Ti S S S S Ti S S Ti S S S S Ti S S Ti S S Ru Al Ru Al Ru Al Ru Al Ru Al Ru Al Ru Al Ru Al Ru Al Ru Al Ru Al Ru Al Ru Al Ru Al Ru Al Ru Al Ru Al Ru Al Ru Al Ru Al Ru Al Ru Al Ru Al Ru Al", "substrate_atoms": 72, "positions_from_the_learned_potential_A": [[-5.95, 4.88, 7.39], [-2.56, 6.91, 7.4], [-0.85, 5.89, 8.89], [-4.25, 3.4, 9.79], [-2.55, 5.89, 10.66], [-2.55, 8.38, 11.55], [-0.85, 7.36, 13.04], [-4.25, 4.4, 13.07], [-2.55, 6.02, 16.1], [-2.55, 8.05, 16.13], [-0.85, 7.02, 17.62], [-4.25, 4.53, 18.52], [-2.55, 7.02, 19.39], [-5.96, 4.53, 20.29], [-4.25, 3.51, 21.78], [-0.85, 5.53, 21.8], [-2.55, 7.16, 24.84], [-2.55, 9.18, 24.87], [-4.25, 3.17, 26.36], [-0.79, 5.68, 27.26], [-2.51, 8.15, 28.1], [-2.56, 5.7, 28.86], [-4.45, 4.44, 30.81], [-0.77, 6.7, 30.52], [0.86, 4.88, 7.39], [0.84, 1.92, 7.4], [-4.25, 5.89, 8.89], [-4.25, 8.39, 9.79], [-5.95, 5.89, 10.66], [0.85, 3.39, 11.55], [-4.25, 7.36, 13.04], [2.55, 4.4, 13.07], [-5.96, 6.02, 16.1], [0.85, 3.06, 16.13], [-4.25, 7.02, 17.62], [2.55, 4.53, 18.52], [0.85, 2.03, 19.39], [0.85, 4.53, 20.29], [-4.25, 8.49, 21.78], [-4.25, 5.53, 21.8], [0.85, 2.17, 24.84], [0.85, 4.2, 24.87], [-4.25, 8.16, 26.36], [-4.32, 5.65, 27.26], [0.82, 3.15, 28.13], [-6.0, 5.65, 29.07], [2.65, 4.07, 30.53], [-4.23, 6.93, 30.31], [-2.55, 4.88, 7.39], [-2.56, 1.92, 7.4], [-0.85, 0.9, 8.89], [-0.85, 3.4, 9.79], [0.85, 5.89, 10.66], [-2.55, 3.39, 11.55], [-0.85, 2.37, 13.04], [-0.85, 4.4, 13.07], [0.85, 6.02, 16.1], [-2.55, 3.06, 16.13], [-0.85, 2.03, 17.62], [-0.85, 4.53, 18.52], [-2.55, 2.03, 19.39], [-2.55, 4.53, 20.29], [-0.85, 3.51, 21.78], [2.55, 5.53, 21.8], [-2.55, 2.17, 24.84], [-2.55, 4.2, 24.87], [-0.85, 3.17, 26.36], [-0.85, 0.66, 27.3], [-2.56, 3.18, 28.14], [0.92, 5.6, 29.11], [-0.97, 4.6, 30.35], [-0.92, 1.84, 30.74], [0.8, 2.46, 43.01], [-0.05, 4.95, 42.97], [-0.9, 3.7, 40.92], [1.65, 3.7, 40.95], [0.8, 2.45, 38.86], [-0.05, 4.95, 38.84], [-0.9, 3.7, 36.76], [1.65, 3.7, 36.78], [0.8, 2.45, 34.69], [-0.06, 4.96, 34.64], [-0.88, 3.67, 32.4], [1.6, 3.71, 32.72], [-2.6, 4.95, 43.01], [-3.46, 7.44, 42.97], [-4.31, 6.19, 40.92], [-1.75, 6.19, 40.95], [-2.61, 4.95, 38.86], [-3.46, 7.44, 38.84], [-4.31, 6.19, 36.77], [-1.75, 6.2, 36.78], [-2.6, 4.95, 34.71], [-3.46, 7.46, 34.68], [-4.26, 6.18, 32.46], [-1.78, 6.2, 32.75], [2.5, 4.95, 43.01], [-1.75, 2.45, 42.97], [0.8, 6.19, 40.92], [-0.05, 1.21, 40.95], [2.5, 4.95, 38.86], [-1.76, 2.45, 38.84], [0.79, 6.19, 36.76], [-0.06, 1.2, 36.77], [2.48, 4.95, 34.67], [-1.76, 2.44, 34.67], [0.77, 6.27, 32.42], [0.02, 1.18, 32.76], [-0.9, 7.44, 43.01], [-5.16, 4.95, 42.97], [-2.6, 8.69, 40.92], [-3.46, 3.7, 40.95], [-0.9, 7.44, 38.86], [-5.16, 4.95, 38.84], [-2.61, 8.69, 36.76], [-3.46, 3.7, 36.78], [-0.91, 7.45, 34.67], [-5.16, 4.93, 34.69], [-2.65, 8.75, 32.47], [-3.38, 3.7, 32.77]], "relaxed_positions_A": [[-5.95, 4.88, 7.39], [-2.56, 6.91, 7.4], [-0.85, 5.89, 8.89], [-4.25, 3.4, 9.79], [-2.55, 5.89, 10.66], [-2.55, 8.38, 11.55], [-0.85, 7.36, 13.04], [-4.25, 4.4, 13.07], [-2.55, 6.02, 16.1], [-2.55, 8.05, 16.13], [-0.85, 7.02, 17.62], [-4.25, 4.53, 18.52], [-2.55, 7.02, 19.39], [-5.96, 4.53, 20.29], [-4.25, 3.51, 21.78], [-0.85, 5.53, 21.8], [-2.55, 7.16, 24.84], [-2.55, 9.18, 24.87], [-4.25, 3.17, 26.36], [-0.8, 5.68, 27.26], [-2.52, 8.15, 28.12], [-2.54, 5.7, 28.88], [-4.45, 4.42, 30.83], [-0.73, 6.73, 30.52], [0.86, 4.88, 7.39], [0.84, 1.92, 7.4], [-4.25, 5.89, 8.89], [-4.25, 8.39, 9.79], [-5.95, 5.89, 10.66], [0.85, 3.39, 11.55], [-4.25, 7.36, 13.04], [2.55, 4.4, 13.07], [-5.96, 6.02, 16.1], [0.85, 3.06, 16.13], [-4.25, 7.02, 17.62], [2.55, 4.53, 18.52], [0.85, 2.03, 19.39], [0.85, 4.53, 20.29], [-4.25, 8.49, 21.78], [-4.25, 5.53, 21.8], [0.85, 2.17, 24.84], [0.85, 4.2, 24.87], [-4.25, 8.16, 26.36], [-4.31, 5.64, 27.26], [0.82, 3.15, 28.14], [-6.01, 5.62, 29.07], [2.65, 4.08, 30.51], [-4.25, 6.92, 30.32], [-2.55, 4.88, 7.39], [-2.56, 1.92, 7.4], [-0.85, 0.9, 8.89], [-0.85, 3.4, 9.79], [0.85, 5.89, 10.66], [-2.55, 3.39, 11.55], [-0.85, 2.37, 13.04], [-0.85, 4.4, 13.07], [0.85, 6.02, 16.1], [-2.55, 3.06, 16.13], [-0.85, 2.03, 17.62], [-0.85, 4.53, 18.52], [-2.55, 2.03, 19.39], [-2.55, 4.53, 20.29], [-0.85, 3.51, 21.78], [2.55, 5.53, 21.8], [-2.55, 2.17, 24.84], [-2.55, 4.2, 24.87], [-0.85, 3.17, 26.36], [-0.86, 0.66, 27.31], [-2.56, 3.18, 28.14], [0.89, 5.55, 29.13], [-1.02, 4.59, 30.4], [-0.88, 1.81, 30.7], [0.81, 2.47, 43.04], [-0.04, 4.96, 43.0], [-0.89, 3.71, 40.94], [1.66, 3.71, 40.98], [0.81, 2.46, 38.89], [-0.04, 4.96, 38.87], [-0.89, 3.71, 36.78], [1.66, 3.71, 36.8], [0.81, 2.47, 34.72], [-0.04, 4.97, 34.65], [-0.87, 3.7, 32.47], [1.61, 3.73, 32.74], [-2.59, 4.96, 43.04], [-3.44, 7.45, 43.0], [-4.29, 6.2, 40.94], [-1.74, 6.2, 40.98], [-2.59, 4.96, 38.89], [-3.45, 7.45, 38.87], [-4.3, 6.2, 36.79], [-1.74, 6.22, 36.8], [-2.59, 4.95, 34.74], [-3.44, 7.46, 34.7], [-4.24, 6.21, 32.48], [-1.77, 6.2, 32.77], [2.51, 4.96, 43.04], [-1.74, 2.47, 43.0], [0.81, 6.2, 40.94], [-0.04, 1.22, 40.98], [2.51, 4.96, 38.89], [-1.74, 2.46, 38.87], [0.81, 6.2, 36.78], [-0.04, 1.22, 36.79], [2.5, 4.97, 34.69], [-1.74, 2.44, 34.67], [0.78, 6.25, 32.4], [0.03, 1.2, 32.77], [-0.89, 7.45, 43.04], [-5.14, 4.96, 43.0], [-2.59, 8.7, 40.94], [-3.44, 3.71, 40.98], [-0.89, 7.45, 38.89], [-5.15, 4.96, 38.87], [-2.6, 8.7, 36.79], [-3.45, 3.7, 36.8], [-0.89, 7.46, 34.69], [-5.15, 4.94, 34.69], [-2.65, 8.74, 32.5], [-3.37, 3.7, 32.78]], "largest_force_eV_per_A": 0.034}, "notes_on_the_results": {"warnings": ["The Fermi level has reached r²SCAN's own conduction band, whose carriers hold it back, so the barriers are less sure. The edges are read just behind the relaxed atoms.", "The crystals have begun to react or mix, and the values include that. These atoms have lost at least half of their shortest bonds to their own crystal, and are bonded to the other: 1 S of TiS₃ (from S to Al)."]}, "run_times": ["structure search with the learned potential PET-MAD and D3 (120 atoms): 111 s on 16 vCPUs (Intel Xeon).", "r²SCAN+rVV10 potentials and edges of a bulk crystal in our DFT code (8 atoms): 4 s on 16 vCPUs (AMD EPYC).", "HSE06 band edges of a bulk crystal in our DFT code (8 atoms): 6 s on 16 vCPUs (AMD EPYC).", "r²SCAN+rVV10 relaxation of a slab in our DFT code, 3 runs (48 to 120 atoms): 38 to 411 s each on 16 vCPUs (AMD EPYC, Intel Xeon).", "r²SCAN+rVV10 single point of a slab in our DFT code, 3 runs (48 to 120 atoms): 42 to 224 s each on 16 vCPUs (AMD EPYC, Intel Xeon)."]}